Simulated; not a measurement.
{"series": "Diffusion of Ru along the Σ3 (111)[1-10] symmetric tilt boundary of metals", "what_changes": "the host", "about": "These values are gathered from the members' own records, and the series may have further members that aren't given here. A pair of members is compared in the methods that have both. The methods disagree on it if two put it in opposite orders, each by more than any stated margin, and it's otherwise too close to tell if one is within that margin. Signs are counted likewise. A percentage is null where the mean size is within the margin. Agreement between methods doesn't show that they're right.", "quantities": [{"quantity": "activation energy in the easiest direction, in eV", "methods_and_checks": [{"for": ["Al (fcc)", "Cu (fcc)", "Mo (bcc)", "Rh (fcc)", "W (bcc)", "Ir (fcc)"], "about": "r²SCAN forms and saddles in the DFT code, from a learned potential's search, with the other methods as single points on those structures, scaled to their own lattices. They're at 0 K, with one defect in a small periodic cell. Each activation energy counts from the lowest state in its own cell, so a boundary that binds the mover can have a higher one than the crystal and still carry more. H, B, C, N and O were made to travel only as interstitials. This sort missed its lab check, of activation energies in metals. Differences between guests in one metal were off by 0.41 eV, or 148% of their measured size. Differences between metals' self-diffusion were off by 0.50 eV, or 54% of their measured size. Most guests' measurements are of the triple product, which includes segregation, and were compared with the route's top over the guest in the perfect crystal. The median of three of our higher-energy boundaries stood for a polycrystal. Each was taken in its easiest direction, though a real polycrystal needs the harder ones too."}, {"for": ["Co (fcc)"], "about": "Each activation energy counts from the lowest state in its own cell, so a boundary that binds the mover can have a higher one than the crystal and still carry more. H, B, C, N and O were made to travel only as interstitials. This sort missed its lab check, of activation energies in metals. Differences between guests in one metal were off by 0.41 eV, or 148% of their measured size. Differences between metals' self-diffusion were off by 0.50 eV, or 54% of their measured size. Most guests' measurements are of the triple product, which includes segregation, and were compared with the route's top over the guest in the perfect crystal. The median of three of our higher-energy boundaries stood for a polycrystal. Each was taken in its easiest direction, though a real polycrystal needs the harder ones too."}], "members": [{"member": "Al (fcc)", "r²SCAN": 2.61, "PBEsol": 2.36, "RPBE": 2.2}, {"member": "Co (fcc)"}, {"member": "Cu (fcc)", "r²SCAN": 2.32, "PBEsol": 2.49, "RPBE": 2.14}, {"member": "Mo (bcc)", "r²SCAN": 2.17, "PBEsol": 2.24, "RPBE": 2.02}, {"member": "Rh (fcc)", "r²SCAN": 3.52, "PBEsol": 3.92, "RPBE": 3.29}, {"member": "W (bcc)", "r²SCAN": 2.43, "PBEsol": 2.46, "RPBE": 2.27}, {"member": "Ir (fcc)", "r²SCAN": 3.73, "PBEsol": 4.11, "RPBE": 3.54}]}, {"quantity": "segregation energy of the lowest state, in eV (negative where it's bound)", "methods_and_checks": [{"for": ["Al (fcc)", "Cu (fcc)", "Mo (bcc)", "Rh (fcc)", "W (bcc)", "Ir (fcc)"], "about": "r²SCAN forms and saddles in the DFT code, from a learned potential's search, with the other methods as single points on those structures, scaled to their own lattices. They're at 0 K, with one defect in a small periodic cell. Each activation energy counts from the lowest state in its own cell, so a boundary that binds the mover can have a higher one than the crystal and still carry more. H, B, C, N and O were made to travel only as interstitials. This sort missed its lab check, of activation energies in metals. Differences between guests in one metal were off by 0.41 eV, or 148% of their measured size. Differences between metals' self-diffusion were off by 0.50 eV, or 54% of their measured size. Most guests' measurements are of the triple product, which includes segregation, and were compared with the route's top over the guest in the perfect crystal. The median of three of our higher-energy boundaries stood for a polycrystal. Each was taken in its easiest direction, though a real polycrystal needs the harder ones too."}, {"for": ["Co (fcc)"], "about": "Each activation energy counts from the lowest state in its own cell, so a boundary that binds the mover can have a higher one than the crystal and still carry more. H, B, C, N and O were made to travel only as interstitials. This sort missed its lab check, of activation energies in metals. Differences between guests in one metal were off by 0.41 eV, or 148% of their measured size. Differences between metals' self-diffusion were off by 0.50 eV, or 54% of their measured size. Most guests' measurements are of the triple product, which includes segregation, and were compared with the route's top over the guest in the perfect crystal. The median of three of our higher-energy boundaries stood for a polycrystal. Each was taken in its easiest direction, though a real polycrystal needs the harder ones too."}], "members": [{"member": "Al (fcc)", "r²SCAN": -0.03, "PBEsol": -0.04, "RPBE": -0.03}, {"member": "Co (fcc)"}, {"member": "Cu (fcc)", "r²SCAN": 0.02, "PBEsol": 0.03, "RPBE": 0.01}, {"member": "Mo (bcc)", "r²SCAN": -1.17, "PBEsol": -1.12, "RPBE": -1.07}, {"member": "Rh (fcc)", "note": "For Ru in place of Rh, with one Rh vacancy, in the perfect crystal: the final single point at its highest point in any direction is magnetic, which lowers it by 0.15 eV in r²SCAN, and it wasn't relaxed in that state.", "r²SCAN": -0.02, "PBEsol": -0.02, "RPBE": -0.02}, {"member": "W (bcc)", "r²SCAN": -1.53, "PBEsol": -1.47, "RPBE": -1.4}, {"member": "Ir (fcc)", "note": "For Ru in place of Ir, with one Ir vacancy, in the perfect crystal: the final single point at its highest point in any direction is magnetic, which lowers it by 0.11 eV in r²SCAN, and it wasn't relaxed in that state.", "r²SCAN": -0.03, "PBEsol": -0.04, "RPBE": -0.03}]}, {"quantity": "activation energy in the easiest direction less the perfect crystal's, in eV", "methods_and_checks": [{"for": ["Al (fcc)", "Cu (fcc)", "Mo (bcc)", "Rh (fcc)", "W (bcc)", "Ir (fcc)"], "about": "r²SCAN forms and saddles in the DFT code, from a learned potential's search, with the other methods as single points on those structures, scaled to their own lattices. They're at 0 K, with one defect in a small periodic cell. Each activation energy counts from the lowest state in its own cell, so a boundary that binds the mover can have a higher one than the crystal and still carry more. H, B, C, N and O were made to travel only as interstitials. This sort missed its lab check, of activation energies in metals. Differences between guests in one metal were off by 0.41 eV, or 148% of their measured size. Differences between metals' self-diffusion were off by 0.50 eV, or 54% of their measured size. Most guests' measurements are of the triple product, which includes segregation, and were compared with the route's top over the guest in the perfect crystal. The median of three of our higher-energy boundaries stood for a polycrystal. Each was taken in its easiest direction, though a real polycrystal needs the harder ones too."}, {"for": ["Co (fcc)"], "about": "Each activation energy counts from the lowest state in its own cell, so a boundary that binds the mover can have a higher one than the crystal and still carry more. H, B, C, N and O were made to travel only as interstitials. This sort missed its lab check, of activation energies in metals. Differences between guests in one metal were off by 0.41 eV, or 148% of their measured size. Differences between metals' self-diffusion were off by 0.50 eV, or 54% of their measured size. Most guests' measurements are of the triple product, which includes segregation, and were compared with the route's top over the guest in the perfect crystal. The median of three of our higher-energy boundaries stood for a polycrystal. Each was taken in its easiest direction, though a real polycrystal needs the harder ones too."}], "members": [{"member": "Al (fcc)", "r²SCAN": -0.23, "PBEsol": -0.31, "RPBE": -0.18}, {"member": "Co (fcc)"}, {"member": "Cu (fcc)", "r²SCAN": -0.08, "PBEsol": -0.07, "RPBE": -0.06}, {"member": "Mo (bcc)", "r²SCAN": -1.76, "PBEsol": -1.52, "RPBE": -1.48}, {"member": "Rh (fcc)", "note": "For Ru in place of Rh, with one Rh vacancy, in the perfect crystal: the final single point at its highest point in any direction is magnetic, which lowers it by 0.15 eV in r²SCAN, and it wasn't relaxed in that state.", "r²SCAN": -0.39, "PBEsol": -0.52, "RPBE": -0.46}, {"member": "W (bcc)", "r²SCAN": -2.42, "PBEsol": -2.08, "RPBE": -2.02}, {"member": "Ir (fcc)", "note": "For Ru in place of Ir, with one Ir vacancy, in the perfect crystal: the final single point at its highest point in any direction is magnetic, which lowers it by 0.11 eV in r²SCAN, and it wasn't relaxed in that state.", "r²SCAN": -0.69, "PBEsol": -0.79, "RPBE": -0.72}]}, {"quantity": "activation energy of that mover's dilute flux in the easiest direction less the perfect crystal's, in eV (with the segregation energy counted)", "methods_and_checks": [{"for": ["Al (fcc)", "Cu (fcc)", "Mo (bcc)", "Rh (fcc)", "W (bcc)", "Ir (fcc)"], "about": "r²SCAN forms and saddles in the DFT code, from a learned potential's search, with the other methods as single points on those structures, scaled to their own lattices. They're at 0 K, with one defect in a small periodic cell. Each activation energy counts from the lowest state in its own cell, so a boundary that binds the mover can have a higher one than the crystal and still carry more. H, B, C, N and O were made to travel only as interstitials. This sort missed its lab check, of activation energies in metals. Differences between guests in one metal were off by 0.41 eV, or 148% of their measured size. Differences between metals' self-diffusion were off by 0.50 eV, or 54% of their measured size. Most guests' measurements are of the triple product, which includes segregation, and were compared with the route's top over the guest in the perfect crystal. The median of three of our higher-energy boundaries stood for a polycrystal. Each was taken in its easiest direction, though a real polycrystal needs the harder ones too."}, {"for": ["Co (fcc)"], "about": "Each activation energy counts from the lowest state in its own cell, so a boundary that binds the mover can have a higher one than the crystal and still carry more. H, B, C, N and O were made to travel only as interstitials. This sort missed its lab check, of activation energies in metals. Differences between guests in one metal were off by 0.41 eV, or 148% of their measured size. Differences between metals' self-diffusion were off by 0.50 eV, or 54% of their measured size. Most guests' measurements are of the triple product, which includes segregation, and were compared with the route's top over the guest in the perfect crystal. The median of three of our higher-energy boundaries stood for a polycrystal. Each was taken in its easiest direction, though a real polycrystal needs the harder ones too."}], "members": [{"member": "Al (fcc)", "r²SCAN": -0.26, "PBEsol": -0.34, "RPBE": -0.22}, {"member": "Co (fcc)"}, {"member": "Cu (fcc)", "r²SCAN": -0.05, "PBEsol": -0.05, "RPBE": -0.05}, {"member": "Mo (bcc)", "r²SCAN": -2.93, "PBEsol": -2.63, "RPBE": -2.55}, {"member": "Rh (fcc)", "note": "For Ru in place of Rh, with one Rh vacancy, in the perfect crystal: the final single point at its highest point in any direction is magnetic, which lowers it by 0.15 eV in r²SCAN, and it wasn't relaxed in that state.", "r²SCAN": -0.42, "PBEsol": -0.54, "RPBE": -0.48}, {"member": "W (bcc)", "r²SCAN": -3.95, "PBEsol": -3.55, "RPBE": -3.42}, {"member": "Ir (fcc)", "note": "For Ru in place of Ir, with one Ir vacancy, in the perfect crystal: the final single point at its highest point in any direction is magnetic, which lowers it by 0.11 eV in r²SCAN, and it wasn't relaxed in that state.", "r²SCAN": -0.73, "PBEsol": -0.83, "RPBE": -0.75}]}]}